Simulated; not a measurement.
{"subject": "Diffusion of B along the (21-31) twin boundary of Ru (hcp)", "series": ["Solutes and the host's own atoms diffusing along the (21-31) twin boundary of Ru (hcp), in which the moving element changes", "Diffusion of B along grain boundaries of Ru (hcp), in which the boundary changes", "Diffusion of B along the (21-31) twin boundary of metals, in which the host changes"], "method": "Plane-wave PAW r²SCAN, at a cutoff of 450 eV, with no spin–orbit coupling, zero-point energy, tunnelling or entropy. The periodic cell has 168 sites and one defect, 8.9 Å from its images. Its size is fixed, as are the atoms at its second boundary, 12.4 Å away. The perfect crystal's cell has 96 sites, and meshes that are about as dense. A learned potential proposed the defect's forms and the hops between them, some of several atoms at once, within about 4.5 Å of the boundary. An optimiser of ours then relaxed on r²SCAN's forces the forms that might be lowest, and the forms and saddles of the lowest routes, aiming at 0.03 eV/Å, on 4 k-points and with a Gaussian smearing of 0.25 eV. Those runs had no spin. Hops in which atoms pass from site to site in a ring round the cell were left out. Each relaxed hop was traced from end to end, in steps that move no atom by more than about 1 Å, so a short one may have no points but its ends and its top. No frequencies were calculated. Each energy is a single point on 25 k-points, with a search for lower electronic states, extrapolated from a smearing of 0.15 eV. There the program solves a few k-points and interpolates to the rest, and the search's trials take a coarser mesh. The other methods are such single points on r²SCAN's deciding structures, on 25 k-points, scaled to their own volume of Ru: PBEsol (360 eV, lengths × 0.9954) and RPBE (360 eV, lengths × 1.0116). Lengths, charges and moments are r²SCAN's. A route is a chain of hops that carries B on without end, at least partly along the named direction, and its migration barrier is its highest point over that defect's lowest form. Each activation energy counts from the lowest state in its own cell, so where the boundary binds the mover it can have a higher one than the crystal and still carry more. An activation energy adds the cost of forming that defect from the lowest state of B in the same cell, with the host's atoms taken from or given to the perfect crystal. B was made to travel only as an interstitial.", "known_errors": "In random cases without a gap, a second search, twice as hard and on another potential, changed the easiest direction's value by 0.03 eV on average (2% of the mean value), and by over 0.1 eV in 4 of 32, and the other direction's by 0.02 eV on average (1% of the mean value), and by over 0.1 eV in 3 of 32. In tests, mostly of metals' grain boundaries, a new search in a cell of about twice the area changed the easiest direction's value by 0.15 eV on average (8% of the mean value), and by over 0.1 eV in 7 of 12, and the other direction's by 0.13 eV on average (6% of the mean value), and by over 0.1 eV in 3 of 11. One ordered boundary or interface at 0 K isn't a real one, which is more disordered and has many routes.", "lab_check": "This sort missed its lab check, of activation energies in metals. Differences between guests in one metal were off by 0.41 eV, or 148% of their measured size. Differences between metals' self-diffusion were off by 0.50 eV, or 54% of their measured size. Most guests' measurements are of the triple product, which includes segregation, and were compared with the route's top over the guest in the perfect crystal. The median of three of our higher-energy boundaries stood for a polycrystal. Each was taken in its easiest direction, though a real polycrystal needs the harder ones too.", "clean_boundary": {"method": "r²SCAN", "crystal": "hcp", "disorientation_deg": 31.92, "energy_J_m2": 1.965, "excess_volume_A": 0.3, "work_of_separation_J_m2": 5.08, "roomiest_hole_radius_A": 2.09, "roomiest_hole_radius_in_the_bulk_A": 1.89, "repeat_in_coincidence_cells": 1, "found_by": "A search of 1,665 trials on interatomic potentials, ranked by the learned PET-MAD, varied the grains' slide, the boundary's number of atoms and its repeat, at the crystal's composition. r²SCAN relaxed the lowest candidates, and this is the lowest of those that ended soundly, or the simplest that ties with it."}, "in_the_perfect_crystal": [{"defect": "B on a site", "searched": {"PET-MAD": {"starts": 5, "forms": 1}, "r²SCAN": {"forms": 1}}, "forms": [{"form": "A", "B": {"neighbours_A": {"Ru": [2.2, 2.2, 2.42, 2.43, 2.51, 2.52]}, "next_atom_beyond_those_A": 2.78, "Voronoi_volume_A3": 12.8, "from_the_nearest_Ru_site_A": 0.63, "Bader_charge_e": -0.16}, "over_the_lowest_form_eV": {"r²SCAN": 0.0}}], "lowest_form_over_the_lowest_state_of_B_here_eV": {"r²SCAN": 1.07, "PBEsol": 1.0, "RPBE": 1.1}}, {"defect": "B as an interstitial", "searched": {"PET-MAD": {"starts": 19, "forms": 2, "paths": 4}, "r²SCAN": {"forms": 1, "paths": 1}}, "forms": [{"form": "A", "B": {"neighbours_A": {"Ru": [2.01, 2.02, 2.02, 2.02, 2.02, 2.02]}, "next_atom_beyond_those_A": 3.33, "Voronoi_volume_A3": 8.2, "Bader_charge_e": -0.12}, "over_the_lowest_form_eV": {"r²SCAN": 0.0}}], "lowest_form_over_the_lowest_state_of_B_here_eV": {"r²SCAN": 0.0, "PBEsol": 0.0, "RPBE": 0.0}, "main_hops": [{"hop": 1, "between_forms": ["A", "A"], "atoms_that_move_A": [["B", 2.13]], "B_at_the_top": {"neighbours_A": {"Ru": [1.87, 1.87, 1.87]}, "next_atom_beyond_those_A": 2.62, "Voronoi_volume_A3": 9.5, "Bader_charge_e": 0.65}, "top_over_its_two_ends_eV": {"r²SCAN": [1.75, 1.75]}, "top_over_the_lowest_form_eV": {"r²SCAN": 1.75}}], "lowest_route_in_any_direction": {"hops_in_a_repeat": 2, "repeat_A": 4.26, "highest_hop": 1, "migration_barrier_eV": {"r²SCAN": 1.75, "PBEsol": 1.81, "RPBE": 1.67}}}], "at_the_boundary": [{"defect": "B on a site", "searched": {"PET-MAD": {"starts": 36, "forms": 20}, "r²SCAN": {"forms": 1}}, "forms": [{"form": "A", "B": {"height_A": 1.65, "neighbours_A": {"Ru": [2.14, 2.22, 2.36, 2.38, 2.45, 2.51, 2.55, 2.66, 2.83]}, "next_atom_beyond_those_A": 3.14, "Voronoi_volume_A3": 11.6, "from_the_nearest_Ru_site_A": 0.33, "Bader_charge_e": -0.18}, "over_the_lowest_form_eV": {"r²SCAN": 0.0}}], "lowest_form_over_the_lowest_state_of_B_here_eV": {"r²SCAN": 1.32, "PBEsol": 1.34, "RPBE": 1.27}}, {"defect": "B as an interstitial", "searched": {"PET-MAD": {"starts": 134, "forms": 24, "paths": 150}, "r²SCAN": {"forms": 6, "paths": 7, "further_tops_looked_at": 5}}, "forms": [{"form": "A", "B": {"height_A": 0.16, "neighbours_A": {"Ru": [2.12, 2.16, 2.17, 2.21, 2.29, 2.31, 2.34]}, "next_atom_beyond_those_A": 2.79, "Voronoi_volume_A3": 10.3, "Bader_charge_e": -0.16}, "over_the_lowest_form_eV": {"r²SCAN": 0.0}}, {"form": "B", "B": {"height_A": 0.4, "neighbours_A": {"Ru": [2.08, 2.14, 2.17, 2.25, 2.32, 2.33, 2.56, 2.62]}, "next_atom_beyond_those_A": 3.09, "Voronoi_volume_A3": 10.6, "Bader_charge_e": -0.1}, "over_the_lowest_form_eV": {"r²SCAN": 0.07}}, {"form": "C", "B": {"height_A": 0.51, "neighbours_A": {"Ru": [2.09, 2.1, 2.14, 2.15, 2.2, 2.42]}, "next_atom_beyond_those_A": 2.83, "Voronoi_volume_A3": 10.5, "Bader_charge_e": -0.08}, "over_the_lowest_form_eV": {"r²SCAN": 0.19}}, {"form": "D", "B": {"height_A": 0.25, "neighbours_A": {"Ru": [2.03, 2.05, 2.07, 2.11, 2.24, 2.36, 2.37]}, "next_atom_beyond_those_A": 3.11, "Voronoi_volume_A3": 9.4, "Bader_charge_e": -0.1}, "over_the_lowest_form_eV": {"r²SCAN": 1.23}}, {"form": "E", "B": {"height_A": 1.45, "neighbours_A": {"Ru": [2.0, 2.01, 2.06, 2.09, 2.09, 2.1]}, "next_atom_beyond_those_A": 3.33, "Voronoi_volume_A3": 9.0, "Bader_charge_e": -0.14}, "over_the_lowest_form_eV": {"r²SCAN": 1.47}}, {"form": "F", "B": {"height_A": 1.31, "neighbours_A": {"Ru": [1.96, 2.03, 2.08, 2.2, 2.23, 2.46]}, "next_atom_beyond_those_A": 2.84, "Voronoi_volume_A3": 10.4, "Bader_charge_e": 0.08}, "host_atoms_well_off_their_sites": 1, "over_the_lowest_form_eV": {"r²SCAN": 1.7}}], "lowest_form_over_the_lowest_state_of_B_here_eV": {"r²SCAN": 0.0, "PBEsol": 0.0, "RPBE": 0.0}, "main_hops": [{"hop": 1, "between_forms": ["B", "C"], "atoms_that_move_A": [["B", 0.92]], "B_at_the_top": {"height_A": 0.51, "neighbours_A": {"Ru": [2.1, 2.11, 2.15, 2.16, 2.18]}, "next_atom_beyond_those_A": 2.64, "Voronoi_volume_A3": 10.6, "Bader_charge_e": -0.07}, "top_over_its_two_ends_eV": {"r²SCAN": [0.13, 0.01]}, "top_over_the_lowest_form_eV": {"r²SCAN": 0.2}}, {"hop": 2, "between_forms": ["B", "A"], "atoms_that_move_A": [["B", 1.82]], "B_at_the_top": {"height_A": 0.26, "neighbours_A": {"Ru": [2.1, 2.11, 2.15, 2.19, 2.21, 2.41]}, "next_atom_beyond_those_A": 2.7, "Voronoi_volume_A3": 10.8, "Bader_charge_e": -0.1}, "top_over_its_two_ends_eV": {"r²SCAN": [0.21, 0.27]}, "top_over_the_lowest_form_eV": {"r²SCAN": 0.27}}, {"hop": 3, "between_forms": ["A", "C"], "atoms_that_move_A": [["B", 2.88]], "B_at_the_top": {"height_A": 0.02, "neighbours_A": {"Ru": [1.98, 2.02, 2.03, 2.08, 2.34]}, "next_atom_beyond_those_A": 2.75, "Voronoi_volume_A3": 10.8, "Bader_charge_e": 0.02}, "top_over_its_two_ends_eV": {"r²SCAN": [1.0, 0.8]}, "top_over_the_lowest_form_eV": {"r²SCAN": 1.0}}, {"hop": 4, "between_forms": ["F", "E"], "atoms_that_move_A": [["B", 1.63]], "B_at_the_top": {"height_A": 1.2, "neighbours_A": {"Ru": [1.95, 2.03, 2.08, 2.15, 2.4, 2.47]}, "next_atom_beyond_those_A": 2.83, "Voronoi_volume_A3": 10.3, "Bader_charge_e": 0.06}, "top_over_its_two_ends_eV": {"r²SCAN": [0.18, 0.41]}, "top_over_the_lowest_form_eV": {"r²SCAN": 1.88}}, {"hop": 5, "between_forms": ["D", "F"], "atoms_that_move_A": [["B", 1.68]], "B_at_the_top": {"height_A": 0.71, "neighbours_A": {"Ru": [1.94, 2.04, 2.05, 2.16]}, "next_atom_beyond_those_A": 2.56, "Voronoi_volume_A3": 10.8, "Bader_charge_e": 0.15}, "top_over_its_two_ends_eV": {"r²SCAN": [0.67, 0.21]}, "top_over_the_lowest_form_eV": {"r²SCAN": 1.91}}, {"hop": 6, "between_forms": ["E", "C"], "atoms_that_move_A": [["B", 2.66]], "B_at_the_top": {"height_A": 0.91, "neighbours_A": {"Ru": [1.91, 1.96, 2.08]}, "next_atom_beyond_those_A": 2.38, "Voronoi_volume_A3": 11.0, "Bader_charge_e": 0.23}, "top_over_its_two_ends_eV": {"r²SCAN": [0.52, 1.79]}, "top_over_the_lowest_form_eV": {"r²SCAN": 1.99}}, {"hop": 7, "between_forms": ["B", "D"], "atoms_that_move_A": [["B", 3.55]], "B_at_the_top": {"height_A": 0.08, "neighbours_A": {"Ru": [1.95, 1.97, 2.0, 2.0, 2.09]}, "next_atom_beyond_those_A": 2.96, "Voronoi_volume_A3": 10.1, "Bader_charge_e": 0.05}, "top_over_its_two_ends_eV": {"r²SCAN": [2.21, 1.04]}, "top_over_the_lowest_form_eV": {"r²SCAN": 2.28}}], "lowest_route_along_[-12-1-3]": {"hops_in_a_repeat": 3, "repeat_A": {"[-12-1-3]": 5.05, "normal to [-12-1-3]": 0.0}, "highest_hop": 3, "migration_barrier_eV": {"r²SCAN": 1.0, "PBEsol": 1.13, "RPBE": 0.96}}, "lowest_route_along_the_normal_to_[-12-1-3]": {"hops_in_a_repeat": 5, "repeat_A": {"[-12-1-3]": 1.43, "normal to [-12-1-3]": 6.17}, "highest_hop": 7, "migration_barrier_eV": {"r²SCAN": 2.28, "PBEsol": 2.5, "RPBE": 2.12}}}], "result": {"in the perfect crystal": {"carried_in_r²SCAN_by": "B as an interstitial", "activation_energy_eV": {"r²SCAN": 1.75, "PBEsol": 1.81, "RPBE": 1.67}}, "along [-12-1-3]": {"carried_in_r²SCAN_by": "B as an interstitial", "activation_energy_eV": {"r²SCAN": 1.0, "PBEsol": 1.13, "RPBE": 0.96}}, "along the normal to [-12-1-3]": {"carried_in_r²SCAN_by": "B as an interstitial", "activation_energy_eV": {"r²SCAN": 2.28, "PBEsol": 2.5, "RPBE": 2.12}}, "segregation_energy_eV_negative_if_bound": {"r²SCAN": -2.27, "PBEsol": -2.46, "RPBE": -2.09}, "easiest_top_over_the_lowest_state_in_the_perfect_crystal_eV": {"r²SCAN": -1.27, "PBEsol": -1.33, "RPBE": -1.13}, "easiest_direction_less_the_perfect_crystal_eV": {"r²SCAN": -0.76, "PBEsol": -0.68, "RPBE": -0.71}, "agreement": "The methods agree on the sign. In r²SCAN, PBEsol and RPBE the activation energy is lower along the boundary. They span 0.08 eV, or 11% of the largest.", "with_the_segregation_energy_counted": {"about": "That difference plus the segregation energy is the change in the activation energy of the flux of B, while it's dilute and in equilibrium with the perfect crystal. A strongly bound one soon fills its sites, and then gains less.", "easiest_direction_less_the_perfect_crystal_eV": {"r²SCAN": -3.03, "PBEsol": -3.14, "RPBE": -2.8}, "agreement": "The methods agree on the sign. In r²SCAN, PBEsol and RPBE that flux has a lower activation energy along the boundary. They span 0.34 eV, or 11% of the largest."}, "log10_rates": {"about": "The common logarithm of (kT/h) exp(−E/kT), per second, with that activation energy as E. The prefactor is assumed, and entropies and correlation are left out, so it may be off by a few powers of ten.", "at_100_C": {"easiest direction": {"r²SCAN": -0.6, "PBEsol": -2.4, "RPBE": -0.1, "spread": 2.3}, "perfect crystal": {"r²SCAN": -10.7, "PBEsol": -11.6, "RPBE": -9.7, "spread": 1.9}}, "at_400_C": {"easiest direction": {"r²SCAN": 5.7, "PBEsol": 4.7, "RPBE": 6.0, "spread": 1.3}, "perfect crystal": {"r²SCAN": 0.0, "PBEsol": -0.4, "RPBE": 0.6, "spread": 1.0}}}}, "structures": {"of": "B as an interstitial, at the boundary, relaxed in r²SCAN", "cell_A": [[8.6692, 6.1701, 0.0], [-6.474, 6.1701, 0.0], [0.0, 0.0, 24.8674]], "boundary_at_z_A": 12.43, "symbols": "Ru Ru Ru Ru Ru Ru Ru Ru Ru Ru Ru Ru Ru Ru Ru Ru Ru Ru Ru Ru Ru Ru Ru Ru Ru Ru Ru Ru Ru Ru Ru Ru Ru Ru Ru Ru Ru Ru Ru Ru Ru Ru Ru Ru Ru Ru Ru Ru Ru Ru Ru Ru Ru Ru Ru Ru Ru Ru Ru Ru Ru Ru Ru Ru Ru Ru Ru Ru Ru Ru Ru Ru Ru Ru Ru Ru Ru Ru Ru Ru Ru Ru Ru Ru Ru Ru Ru Ru Ru Ru Ru Ru Ru Ru Ru Ru Ru Ru Ru Ru Ru Ru Ru Ru Ru Ru Ru Ru Ru Ru Ru Ru Ru Ru Ru Ru Ru Ru Ru Ru Ru Ru Ru Ru Ru Ru Ru Ru Ru Ru Ru Ru Ru Ru Ru Ru Ru Ru Ru Ru Ru Ru Ru Ru Ru Ru Ru Ru Ru Ru Ru Ru Ru Ru Ru Ru Ru Ru Ru Ru Ru Ru Ru Ru Ru Ru Ru Ru B", "lowest_form_A": [[4.06, 0.1, 0.57], [3.13, 2.56, 0.91], [-0.53, 4.72, 1.59], [0.55, 2.3, 1.69], [1.62, 5.29, 23.46], [2.69, 2.96, 23.52], [0.23, 3.25, 24.3], [1.37, 0.72, 24.65], [2.63, 6.27, 0.57], [1.7, 8.73, 0.91], [-1.96, 10.88, 1.59], [-0.88, 8.47, 1.69], [0.19, 11.46, 23.46], [1.26, 9.12, 23.52], [-1.19, 9.42, 24.3], [-0.06, 6.89, 24.65], [7.68, 6.27, 0.57], [6.75, 8.73, 0.91], [3.09, 10.88, 1.59], [4.17, 8.47, 1.69], [5.24, 11.46, 23.46], [6.31, 9.12, 23.52], [3.86, 9.42, 24.3], [4.99, 6.89, 24.65], [2.03, 4.41, 2.4], [2.36, 0.62, 2.51], [4.89, 0.36, 3.26], [3.8, 2.76, 3.47], [1.27, 2.47, 4.16], [0.18, 4.87, 4.25], [2.71, 4.58, 4.99], [3.07, 0.81, 5.13], [0.55, 0.52, 5.84], [-0.54, 2.94, 6.01], [1.99, 2.63, 6.73], [0.91, 5.05, 6.88], [3.44, 4.76, 7.62], [3.81, 0.99, 7.75], [1.27, 0.69, 8.46], [0.19, 3.11, 8.59], [2.74, 2.82, 9.28], [1.61, 5.22, 9.49], [-0.93, 4.92, 10.25], [4.5, 1.12, 10.35], [1.98, 0.91, 11.02], [0.96, 3.27, 11.06], [3.42, 2.94, 11.86], [2.23, 5.45, 12.22], [-0.44, 6.05, 13.0], [0.5, 3.62, 13.39], [4.17, 1.45, 14.04], [3.09, 3.86, 14.12], [1.62, 1.74, 14.86], [1.27, 5.54, 14.96], [-1.25, 5.8, 15.71], [-0.18, 3.4, 15.92], [2.35, 3.7, 16.6], [3.45, 1.3, 16.71], [0.92, 1.59, 17.44], [0.56, 5.36, 17.58], [3.08, 5.65, 18.3], [4.16, 3.23, 18.47], [1.63, 3.55, 19.18], [2.71, 1.13, 19.33], [0.19, 1.41, 20.08], [-0.19, 5.19, 20.2], [2.35, 5.49, 20.92], [3.43, 3.07, 21.04], [0.88, 3.37, 21.72], [2.02, 0.99, 21.97], [4.55, 1.27, 22.7], [-0.89, 5.06, 22.8], [0.6, 10.58, 2.4], [0.93, 6.79, 2.51], [3.46, 6.53, 3.26], [2.38, 8.93, 3.47], [-0.15, 8.64, 4.16], [-1.24, 11.04, 4.25], [1.28, 10.75, 4.99], [1.64, 6.98, 5.13], [-0.89, 6.69, 5.85], [-1.96, 9.11, 6.02], [0.57, 8.8, 6.73], [-0.52, 11.22, 6.87], [2.01, 10.94, 7.62], [2.38, 7.16, 7.75], [-0.15, 6.87, 8.47], [-1.24, 9.28, 8.59], [1.3, 8.98, 9.28], [0.18, 11.37, 9.52], [-2.36, 11.09, 10.25], [3.08, 7.3, 10.36], [0.57, 7.06, 11.02], [-0.49, 9.41, 11.08], [1.95, 9.1, 11.86], [0.82, 11.62, 12.19], [-1.86, 12.23, 13.01], [-0.9, 9.77, 13.36], [2.73, 7.61, 14.05], [1.68, 10.04, 14.12], [0.17, 7.92, 14.85], [-0.16, 11.7, 14.96], [-2.68, 11.97, 15.71], [-1.6, 9.57, 15.92], [0.93, 9.87, 16.6], [2.02, 7.47, 16.71], [-0.5, 7.76, 17.44], [-0.86, 11.53, 17.58], [1.66, 11.82, 18.31], [2.73, 9.4, 18.47], [0.2, 9.71, 19.18], [1.28, 7.3, 19.33], [-1.24, 7.58, 20.08], [-1.61, 11.36, 20.2], [0.92, 11.66, 20.92], [2.01, 9.24, 21.04], [-0.54, 9.54, 21.72], [0.59, 7.16, 21.97], [3.12, 7.44, 22.7], [-2.31, 11.23, 22.8], [5.65, 10.58, 2.4], [5.98, 6.79, 2.5], [8.51, 6.53, 3.26], [7.42, 8.93, 3.47], [4.89, 8.64, 4.16], [3.8, 11.04, 4.25], [6.33, 10.75, 4.99], [6.69, 6.98, 5.13], [4.16, 6.69, 5.85], [3.08, 9.11, 6.02], [5.61, 8.8, 6.72], [4.53, 11.22, 6.88], [7.06, 10.93, 7.62], [7.42, 7.16, 7.71], [4.9, 6.87, 8.47], [3.81, 9.28, 8.59], [6.35, 8.98, 9.27], [5.22, 11.36, 9.52], [2.7, 11.07, 10.26], [8.11, 7.28, 10.29], [5.6, 7.06, 11.03], [4.56, 9.41, 11.08], [7.03, 9.12, 11.85], [5.83, 11.65, 12.22], [3.22, 12.13, 13.11], [4.18, 9.68, 13.37], [7.77, 7.62, 14.08], [6.7, 10.04, 14.13], [5.22, 7.9, 14.88], [4.91, 11.69, 14.99], [2.36, 11.97, 15.71], [3.45, 9.57, 15.93], [5.98, 9.86, 16.62], [7.06, 7.46, 16.74], [4.54, 7.76, 17.45], [4.18, 11.53, 17.59], [6.71, 11.82, 18.3], [7.78, 9.4, 18.48], [5.25, 9.72, 19.18], [6.33, 7.3, 19.33], [3.8, 7.58, 20.08], [3.44, 11.36, 20.21], [5.97, 11.66, 20.92], [7.06, 9.24, 21.04], [4.5, 9.54, 21.72], [5.64, 7.16, 21.98], [8.17, 7.44, 22.71], [2.73, 11.23, 22.8], [0.19, 1.6, 12.27]], "top_of_the_easiest_route_A": [[4.06, 0.1, 0.57], [3.13, 2.56, 0.91], [-0.53, 4.72, 1.59], [0.55, 2.3, 1.69], [1.62, 5.29, 23.46], [2.69, 2.96, 23.52], [0.23, 3.25, 24.3], [1.37, 0.72, 24.65], [2.63, 6.27, 0.57], [1.7, 8.73, 0.91], [-1.96, 10.88, 1.59], [-0.88, 8.47, 1.69], [0.19, 11.46, 23.46], [1.26, 9.12, 23.52], [-1.19, 9.42, 24.3], [-0.06, 6.89, 24.65], [7.68, 6.27, 0.57], [6.75, 8.73, 0.91], [3.09, 10.88, 1.59], [4.17, 8.47, 1.69], [5.24, 11.46, 23.46], [6.31, 9.12, 23.52], [3.86, 9.42, 24.3], [4.99, 6.89, 24.65], [2.03, 4.41, 2.4], [2.35, 0.62, 2.51], [4.88, 0.36, 3.26], [3.8, 2.75, 3.47], [1.27, 2.46, 4.16], [0.18, 4.86, 4.25], [2.7, 4.57, 4.99], [3.06, 0.8, 5.13], [0.53, 0.51, 5.85], [-0.55, 2.93, 6.01], [1.98, 2.62, 6.73], [0.9, 5.04, 6.87], [3.42, 4.75, 7.62], [3.79, 0.97, 7.75], [1.26, 0.68, 8.47], [0.17, 3.09, 8.6], [2.72, 2.8, 9.28], [1.6, 5.18, 9.52], [-0.94, 4.91, 10.22], [4.48, 1.11, 10.34], [1.97, 0.9, 11.04], [0.92, 3.25, 11.08], [3.39, 2.93, 11.86], [2.26, 5.47, 12.22], [-0.43, 6.06, 13.02], [0.55, 3.63, 13.37], [4.18, 1.45, 14.04], [3.11, 3.88, 14.13], [1.66, 1.76, 14.86], [1.29, 5.55, 14.96], [-1.24, 5.82, 15.72], [-0.16, 3.44, 15.94], [2.37, 3.72, 16.61], [3.46, 1.31, 16.72], [0.94, 1.6, 17.44], [0.58, 5.38, 17.6], [3.1, 5.66, 18.31], [4.17, 3.24, 18.47], [1.64, 3.56, 19.18], [2.72, 1.14, 19.33], [0.19, 1.42, 20.08], [-0.18, 5.2, 20.21], [2.35, 5.49, 20.92], [3.44, 3.08, 21.04], [0.89, 3.37, 21.72], [2.02, 0.99, 21.98], [4.55, 1.28, 22.7], [-0.88, 5.06, 22.8], [0.6, 10.58, 2.4], [0.93, 6.79, 2.51], [3.45, 6.53, 3.25], [2.37, 8.92, 3.47], [-0.16, 8.63, 4.15], [-1.25, 11.03, 4.25], [1.27, 10.74, 4.99], [1.63, 6.97, 5.13], [-0.9, 6.68, 5.85], [-1.97, 9.1, 6.01], [0.56, 8.79, 6.72], [-0.53, 11.2, 6.86], [2.0, 10.92, 7.62], [2.36, 7.14, 7.74], [-0.17, 6.85, 8.46], [-1.26, 9.26, 8.59], [1.29, 8.97, 9.27], [0.15, 11.34, 9.49], [-2.36, 11.07, 10.25], [3.05, 7.27, 10.31], [0.55, 7.04, 11.02], [-0.51, 9.38, 11.07], [1.98, 9.02, 11.87], [0.79, 11.45, 12.18], [-1.85, 12.2, 13.02], [-0.91, 9.75, 13.36], [2.76, 7.62, 14.05], [1.68, 10.03, 14.13], [0.19, 7.92, 14.85], [-0.14, 11.71, 14.96], [-2.67, 11.98, 15.71], [-1.58, 9.59, 15.93], [0.95, 9.88, 16.6], [2.03, 7.48, 16.71], [-0.49, 7.77, 17.45], [-0.85, 11.54, 17.58], [1.67, 11.83, 18.31], [2.75, 9.41, 18.47], [0.21, 9.72, 19.18], [1.3, 7.31, 19.33], [-1.23, 7.59, 20.08], [-1.6, 11.37, 20.2], [0.93, 11.66, 20.92], [2.01, 9.24, 21.04], [-0.54, 9.54, 21.72], [0.6, 7.16, 21.98], [3.12, 7.45, 22.71], [-2.31, 11.23, 22.8], [5.65, 10.58, 2.4], [5.98, 6.79, 2.51], [8.5, 6.53, 3.26], [7.42, 8.92, 3.47], [4.89, 8.63, 4.16], [3.8, 11.03, 4.25], [6.32, 10.74, 4.99], [6.68, 6.97, 5.13], [4.15, 6.68, 5.84], [3.08, 9.1, 6.01], [5.6, 8.79, 6.72], [4.52, 11.21, 6.88], [7.04, 10.92, 7.62], [7.41, 7.15, 7.75], [4.88, 6.85, 8.43], [3.79, 9.26, 8.58], [6.33, 8.98, 9.27], [5.2, 11.36, 9.52], [2.68, 11.06, 10.23], [8.11, 7.28, 10.34], [5.53, 7.06, 10.97], [4.51, 9.42, 11.08], [6.99, 9.19, 11.87], [5.84, 11.67, 12.24], [3.21, 12.21, 13.04], [4.16, 9.77, 13.36], [7.85, 7.69, 14.2], [6.72, 10.09, 14.15], [5.24, 7.92, 14.87], [4.9, 11.72, 14.97], [2.38, 11.98, 15.72], [3.48, 9.58, 15.93], [5.99, 9.89, 16.61], [7.08, 7.48, 16.73], [4.56, 7.77, 17.45], [4.19, 11.54, 17.59], [6.72, 11.84, 18.31], [7.8, 9.42, 18.48], [5.26, 9.72, 19.18], [6.34, 7.31, 19.34], [3.81, 7.59, 20.08], [3.44, 11.37, 20.21], [5.97, 11.66, 20.92], [7.06, 9.25, 21.04], [4.51, 9.54, 21.72], [5.64, 7.16, 21.98], [8.17, 7.45, 22.71], [2.74, 11.23, 22.8], [-1.64, 1.07, 12.41]]}, "run_times": ["search for forms and paths on the learned potential PET-MAD, 10 runs (96 to 169 atoms): 2 to 316 s each on 8 vCPUs (AMD EPYC, Intel Xeon).", "search for forms and paths on the learned potential PET-MAD (169 atoms): 1,770 s on 16 vCPUs (Intel Xeon).", "force constants on the learned potential PET-MAD, from which DFT's optimiser starts, 6 runs (168 to 169 atoms): 39 to 167 s each on 8 vCPUs (AMD EPYC, Intel Xeon).", "r²SCAN relaxations of forms, paths and saddles in the DFT code, 7 runs (168 to 169 atoms): 24 to 130 s each on one H100.", "r²SCAN single point, with a search for lower electronic states, in the DFT code, 14 runs (168 to 169 atoms): 58 to 80 s each on one H100.", "PBEsol stresses of the perfect crystal, for its lattice, in the DFT code (2 atoms): 13 s on 16 vCPUs (AMD EPYC).", "PBEsol single point, with a search for lower electronic states, in the DFT code, 4 runs (168 to 169 atoms): 27 to 32 s each on one H100.", "RPBE stresses of the perfect crystal, for its lattice, in the DFT code (2 atoms): 13 s on 16 vCPUs (AMD EPYC).", "RPBE single point, with a search for lower electronic states, in the DFT code, 4 runs (168 to 169 atoms): 27 to 39 s each on one H100.", "r²SCAN single point, with a search for lower electronic states, in the DFT code (168 atoms): 60 s on one H200.", "PBEsol single point, with a search for lower electronic states, in the DFT code (168 atoms): 29 s on one H200.", "RPBE single point, with a search for lower electronic states, in the DFT code (168 atoms): 27 s on one H200.", "r²SCAN relaxations of forms, paths and saddles in the DFT code, 3 runs (96 to 97 atoms): 165 to 523 s each on 8 vCPUs (AMD EPYC, Intel Xeon).", "r²SCAN single point, with a search for lower electronic states, in the DFT code, 4 runs (96 to 97 atoms): 660 to 737 s each on 8 vCPUs (AMD EPYC).", "PBEsol single point, with a search for lower electronic states, in the DFT code, 4 runs (96 to 97 atoms): 238 to 326 s each on 8 vCPUs (AMD EPYC).", "RPBE single point, with a search for lower electronic states, in the DFT code, 4 runs (96 to 97 atoms): 251 to 402 s each on 8 vCPUs (AMD EPYC)."]}